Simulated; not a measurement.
{"formula": "ScOsH5", "space_group": "Cmcm", "property": "orbital make-up of the electronic states", "method": {"name": "r²SCAN, with Löwdin's projections of the states", "program": "our DFT code", "known_error": "In our tests on 61 crystals, our DFT code and VASP agreed within 0.05 eV on a centre and 1 point on a share nine times in ten, but another choice of orbitals often changes a share by 10 to 60% of itself, and typically moves a centre by 0.1 eV, or by 0.3 for an early metal's d and 0.7 for a metal's p."}, "notes": ["Our DFT code projects the states on free atoms' orbitals, made orthogonal by Löwdin's method, and our own script averages over energy, so counts and shares are approximate.", "A shell's centre is the mean energy of the middle 80% of its filled states, over all its element's atoms, and its marks are the means around their 10% and 90% points. Its count includes its share of the bonds, so a formally empty shell has one too.", "Energies are from the valence-band top, and states are counted down to −12 eV, or −17 for Sc 3d. A shell may have gaps between its marks, so its centre is a mean and needn't be a level. Weight in a distant band can pull a mark far out, and the centre too.", "The shares of the highest filled and the lowest empty state are means over any states that are degenerate with them. Those within 0.3 eV can differ, since a flatter band nearby can outweigh that state.", "The rest of the states lies in shells that aren't named, such as most elements' outer s, or in no orbital, as between the atoms. Most metals' empty p shells aren't projected on, so their neighbours' counts and shares take in part of that weight.", "The d shell of Sc is wide enough to take in part of the neighbours' states, so its weight in the filled states can be too high.", "These states are calculated without spin–orbit coupling, which would split Os 5d.", "The remaining notes are on the crystal's structure and ground state.", "The gap in r²SCAN is typically 20 to 30% too narrow, by our tests.", "With spin–orbit coupling a gap in r²SCAN is usually too narrow, so it needn't be nearer the real one than the gap without."], "values": {"filled_shells": {"Sc 3d": {"electrons_per_atom": 1.6, "centre_eV": -3.24, "lower_mark_eV": -6.6, "upper_mark_eV": -0.8}, "Os 5d": {"electrons_per_atom": 7.2, "centre_eV": -2.58, "lower_mark_eV": -6.4, "upper_mark_eV": -0.4}, "H 1s": {"electrons_per_atom": 1.2, "centre_eV": -5.14, "lower_mark_eV": -8.1, "upper_mark_eV": -2.1}}, "shares_within_0.3_eV_of_the_valence_band_top_percent": {"Os 5d": 88, "Sc 3d": 7, "H 1s": 3, "the rest": 2}, "shares_within_0.3_eV_of_the_conduction_band_bottom_percent": {"Sc 3d": 58, "Os 5d": 29, "H 1s": 4, "the rest": 9}, "shares_of_the_highest_filled_state_percent": {"Os 5d": 96, "Sc 3d": 3, "the rest": 1}, "shares_of_the_lowest_empty_state_percent": {"Sc 3d": 55, "Os 5d": 33, "H 1s": 3, "the rest": 9}}, "structure": {"cell": {"a": 4.539, "b": 8.076, "c": 5.889}, "sites": [["Sc", "4c", 0, 0.3231, 0.25], ["Os", "4a", 0, 0, 0], ["H", "4c", 0, 0.8782, 0.25], ["H", "16h", 0.2237, 0.3697, 0.5628]], "relaxed_in": "r²SCAN", "starting_structure": "a guess, made by putting other elements into another crystal's structure, and relaxing or resizing it with learned potentials"}, "ground_state": {"method": "r²SCAN", "program": "our DFT code", "energy_above_hull_meV_per_atom": 0, "magnetic_order": "none"}, "run_times": {"this_property": ["Our DFT code, r²SCAN single point with density of states (14 atoms, 245 k-points, 1,960-point k-mesh for the density of states): 10 s on 16 vCPUs (AMD EPYC)."]}}